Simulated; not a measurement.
{"formula": "MnMo2S4", "space_group": "C2/m", "property": "orbital make-up of the electronic states", "method": {"name": "r²SCAN, with Löwdin's projections of the states", "program": "our DFT code", "known_error": "In our tests on 61 crystals, our DFT code and VASP agreed within 0.05 eV on a centre and 1 point on a share nine times in ten, but another choice of orbitals often changes a share by 10 to 60% of itself, and typically moves a centre by 0.1 eV, or by 0.3 for an early metal's d and 0.7 for a metal's p."}, "notes": ["Our DFT code projects the states on free atoms' orbitals, made orthogonal by Löwdin's method, and our own script averages over energy, so counts and shares are approximate.", "A shell's centre is the mean energy of the middle 80% of its filled states, over all its element's atoms, and its marks are the means around their 10% and 90% points. Its count includes its share of the bonds, so a formally empty shell has one too.", "Energies are from the valence-band top, and states are counted down to −12 eV, or −17 for Mo 4d and S 3p. A shell may have gaps between its marks, so its centre is a mean and needn't be a level. Weight in a distant band can pull a mark far out, and the centre too.", "The shares of the highest filled and the lowest empty state are means over any states that are degenerate with them. Those within 0.3 eV can differ, since a flatter band nearby can outweigh that state.", "The rest of the states lies in shells that aren't named, such as most elements' outer s, or in no orbital, as between the atoms. Most metals' empty p shells aren't projected on, so their neighbours' counts and shares take in part of that weight.", "The remaining notes are on the crystal's structure and ground state.", "r²SCAN can choose the wrong magnetic order, or give one to a crystal that really has none."], "caution": "The crystal's structure or ground state is in some doubt; see the notes after the results.", "structure": {"cell": {"a": 13.276, "b": 3.305, "c": 5.936, "beta": 113.15}, "sites": [["Mn", "2a", 0, 0, 0], ["Mo", "4i", 0.2565, 0, 0.3135], ["S", "4i", 0.1127, 0, 0.4541], ["S", "4i", 0.3574, 0, 0.0163]], "relaxed_in": "r²SCAN", "starting_structure": "a guess, made by putting other elements into another crystal's structure, and relaxing or resizing it with learned potentials"}, "values": {"filled_shells": {"Mn 3d": {"electrons_per_atom": 5.3, "centre_eV": -3.65, "lower_mark_eV": -5.5, "upper_mark_eV": -1.6}, "Mo 4d": {"electrons_per_atom": 5.1, "centre_eV": -3.44, "lower_mark_eV": null, "upper_mark_eV": -0.8}, "S 3p": {"electrons_per_atom": 4.6, "centre_eV": -4.57, "lower_mark_eV": -6.6, "upper_mark_eV": -2.0}}, "shares_within_0.3_eV_of_the_valence_band_top_percent": {"Mo 4d": 69, "S 3p": 20, "Mn 3d": 6, "the rest": 5}, "shares_within_0.3_eV_of_the_conduction_band_bottom_percent": {"Mo 4d": 70, "S 3p": 15, "Mn 3d": 9, "the rest": 7}, "shares_of_the_highest_filled_state_percent": {"Mo 4d": 65, "S 3p": 25, "Mn 3d": 6, "the rest": 4}, "shares_of_the_lowest_empty_state_percent": {"Mo 4d": 71, "S 3p": 13, "Mn 3d": 10, "the rest": 6}}, "ground_state": {"method": "r²SCAN", "program": "our DFT code", "energy_above_hull_meV_per_atom": 40, "magnetic_order": "antiferromagnetic"}, "notes_on_the_results": {"notes": ["Part of Mo 4d lies far down, among the s bands, which pull its lower mark down to −8.3 eV, so that isn't given as a value.", "The remaining notes are on the crystal's structure and ground state.", "In its magnetic order, a distortion strains the crystal by up to 0.3% and shifts atoms by up to 0.01 Å, which is averaged out in the structure that is given.", "Without a U, the gap in r²SCAN of a compound with moments on an open d shell can be several times too narrow."]}, "run_times": {"this_property": ["Our DFT code, r²SCAN single point with density of states (28 atoms, 75 k-points, 432-point k-mesh for the density of states, spin-polarised): 6.5 min on 16 vCPUs (AMD EPYC)."]}}